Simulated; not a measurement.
{"formula": "BaYGa3O7", "space_group": "Cmm2", "property": "orbital make-up of the electronic states", "method": {"name": "r²SCAN, with Löwdin's projections of the states", "program": "our DFT code", "known_error": "In our tests on 61 crystals, our DFT code and VASP agreed within 0.05 eV on a centre and 1 point on a share nine times in ten, but another choice of orbitals often changes a share by 10 to 60% of itself, and typically moves a centre by 0.1 eV, or by 0.3 for an early metal's d and 0.7 for a metal's p."}, "notes": ["Our DFT code projects the states on free atoms' orbitals, made orthogonal by Löwdin's method, and our own script averages over energy, so counts and shares are approximate.", "A shell's centre is the mean energy of the middle 80% of its filled states, over all its element's atoms, and its marks are the means around their 10% and 90% points. Its count includes its share of the bonds, so a formally empty shell has one too.", "What a shell has below the lowest energy that is counted, as in the 2s bands of N, O and F, is left out, so its count can be short.", "Energies are from the valence-band top, and states are counted down to −12 eV, or −17 for Ba 5p and Ga 4s. A shell may have gaps between its marks, so its centre is a mean and needn't be a level. Weight in a distant band can pull a mark far out, and the centre too.", "The shares of the highest filled and the lowest empty state are means over any states that are degenerate with them. Those within 0.3 eV can differ, since a flatter band nearby can outweigh that state.", "The empty d shell of Ba is projected on for the shares, and not for the counts.", "The d shells of Ba and Y are wide enough to take in part of the neighbours' states, so their weight in the filled states can be too high.", "These states are calculated without spin–orbit coupling, which would split Ba 5p.", "The remaining notes are on the crystal's structure and ground state.", "The gap in r²SCAN is typically 20 to 30% too narrow, by our tests."], "caution": "Some of these results are doubtful; see the notes after them.", "values": {"filled_shells": {"Ba 5p": {"electrons_per_atom": 5.9, "centre_eV": -9.89, "lower_mark_eV": -10.1, "upper_mark_eV": -8.8}, "Y 4d": {"electrons_per_atom": 1.1, "centre_eV": -2.14, "lower_mark_eV": -4.4, "upper_mark_eV": -0.8}, "Ga 4s": {"electrons_per_atom": 0.5, "centre_eV": -4.99, "lower_mark_eV": -8.5, "upper_mark_eV": -3.4}, "Ga 4p": {"electrons_per_atom": 0.8, "centre_eV": -2.85, "lower_mark_eV": -5.9, "upper_mark_eV": -1.4}, "O 2p": {"electrons_per_atom": 5.0, "centre_eV": -1.67, "lower_mark_eV": -4.3, "upper_mark_eV": -0.3}}, "shares_within_0.3_eV_of_the_valence_band_top_percent": {"O 2p": 94, "Ba 5d": 1, "Y 4d": 1, "Ga 4p": 1, "the rest": 4}, "shares_within_0.3_eV_of_the_conduction_band_bottom_percent": {"Ga 4s": 19, "O 2p": 12, "Ba 5d": 2, "Ga 4p": 2, "Y 4d": 1, "the rest": 65}, "shares_of_the_highest_filled_state_percent": {"O 2p": 94, "Ga 4p": 1, "Y 4d": 1, "the rest": 4}, "shares_of_the_lowest_empty_state_percent": {"Ga 4s": 19, "O 2p": 9, "Ba 5d": 1, "Y 4d": 1, "the rest": 69}}, "structure": {"cell": {"a": 11.159, "b": 11.625, "c": 5.322}, "sites": [["Ba", "4e", 0, 0.1613, 0], ["Y", "4d", 0.3436, 0, 0.0292], ["Ga", "4c", 0.25, 0.25, 0.4861], ["Ga", "4d", 0.1563, 0, 0.4761], ["Ga", "4e", 0, 0.3638, 0.5378], ["O", "2a", 0, 0, 0.3738], ["O", "2b", 0, 0.5, 0.7247], ["O", "4d", 0.1741, 0, 0.8101], ["O", "4e", 0, 0.3814, 0.1981], ["O", "8f", 0.1265, 0.2913, 0.6898], ["O", "8f", 0.2252, 0.1199, 0.2887]], "relaxed_in": "r²SCAN", "starting_structure": "a guess, made by putting other elements into a known structure and scaling its cell"}, "ground_state": {"method": "r²SCAN", "program": "our DFT code", "energy_above_hull_meV_per_atom": 34, "magnetic_order": "none"}, "notes_on_the_results": {"notes": ["The highest energy at which Ba 5p holds most of the states is −9.59 eV, and the next band begins 3.45 eV above that.", "The rest of the states lies in shells that aren't named, such as most elements' outer s, or in no orbital, as between the atoms. At the conduction-band bottom it is so large that the named shells are a poor description. Most metals' empty p shells aren't projected on, so their neighbours' counts and shares take in part of that weight."]}, "run_times": {"this_property": ["Our DFT code, r²SCAN single point with density of states, 2 runs (24 atoms, 45 k-points, 539-point k-mesh for the density of states): 59 to 64 s each on 16 vCPUs (AMD EPYC).", "Of these, the runs added for the analysis of the shells (methods run: r²SCAN) used 17 vCPU-minutes.", "Of these, the runs added for the analysis of the band edges (methods run: r²SCAN) used 16 vCPU-minutes.", "A calculation may also rest on runs that weren't added for it."]}}